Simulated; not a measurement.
{"film": "amorphous In–Ga–Zn oxide (In:Ga:Zn = 1:2:1)", "defect": "an oxygen vacancy", "series": "Oxygen vacancies in amorphous In–Ga–Zn oxide (In:Ga:Zn = 1:2:1), from site to site", "method": "Plane-wave PAW DFT in our DFT code, at the one k-point (¼, ¼, ¼) and at the film's own fixed lattice. r²SCAN found the structures, with the middle of a smooth cutoff at 330 eV in the searches and then at 540 eV. HSE06, DD-PBE0 and HISS are single points at those structures, at 510 eV. DD-PBE0 has 1/ε∞ = 0.287 of exact exchange, by the film's calculated ε∞, and HISS is a double range-separated hybrid. An even number of electrons was relaxed without spin, and then tested for a lower magnetic state in r²SCAN, but in the hybrids only at saddles with a narrow gap. \"HSE06, relaxed\" is no single point, but has each structure converged again in HSE06. At each charge DFT relaxed starting structures about the site, and for a full shell that stayed there a learned potential proposed more. The lowest form at the site was taken, which needn't be the lowest in the cell. Where hops were searched, it then settled, step by step, into any lower minimum that it reaches with its electrons kept, either over less than 0.2 eV or, if that minimum is no hop away, by a way no higher than its lowest hop. Values are for the settled form unless they say otherwise. A vacancy lies at that O site of the perfect film which is left over when all O are matched to those by the least movement, so it can move while trapped electrons stay on some of the same metals. An ionised one often settles at another site, and its main level then includes that move. Annealing, which wasn't done, would let an ionised one find lower sites and the glass close up further about it, and so raise its levels. A hop moves an O or H by over 1.5 Å to another site, or changes what an H is bonded to. It keeps any trapped electrons at every minimum and saddle on its way, and in r²SCAN has a barrier back of at least 0.15 eV. Its barrier is r²SCAN's highest saddle over the start, with no zero-point energy or correction for images. Where it has several, those within 0.1 eV of that one were tested too, and some lower ones, as where its prefactor is large. Its rate adds the waiting time over any of them that lengthens the wait by a quarter or more in some method. An untested one may still be the slowest. A rate is along that one way, and counts no time in any minimum but the start. A hop's end may fall further. A single hop may be undone, so these aren't the activation energies of diffusion. Climbing-image nudged elastic bands (NEBs) ran towards the likeliest neighbouring minima. A saddle was sought at each hump, and any that converged was relaxed down both sides, until saddles, or NEBs with no hump, joined the two ends, or a few rounds had run. The lowest hops found are given, with each sort of end in turn. Rates are from harmonic transition-state theory with quantum modes and no thermal expansion, times Skodje and Truhlar's tunnelling factor for a parabolic barrier. A prefactor is one saddle's rate divided by exp(−barrier/kT), so it includes the zero-point energy, which the barrier leaves out. Every method's rate has r²SCAN's prefactor, in which any other mode within 15 cm⁻¹ of zero counts as 15. The modes are the whole cell's, at the lower cutoff. Structures and charges are r²SCAN's. In, Ga and Zn count as bonded to O within 2.65, 2.35 and 2.5 Å, and to H within 2.45, 2.2 and 2.25. A bond to O is broken or made if it passes that by 0.15 Å on both sides. Coordinates are in Å from the O, the vacant site, the H or the middle of two H.", "film's_making": "The film is modelled by 8 cubic, periodic and stoichiometric cells of 171 atoms, with no surface and no hydrogen of their own. A learned potential cooled each from a melt, at 10 K/ps from 1,900 to 700 K, at no pressure. r²SCAN relaxed the cells to zero pressure, though a cube keeps a shear stress of about 1 GPa, and aged them: it put a vacancy (neutral, and +2) or a proton at each O, or a hydride beside each metal atom, relaxed, undid that and relaxed again, and kept any form that was over 0.04 eV lower with no O–O or metal–metal bond. A wider search can still find lower ones. A sputtered or ALD film isn't made so, and its structure may differ.", "known_errors": "At 34 sites r²SCAN's search was repeated with twice the effort and another seed. Of their 50 lowest barriers, 37 stayed within 0.05 eV. The rest moved by a median of 24%, and three several-fold, mostly as the defect began in another form. At the full cutoff and with opposite finite differences, 12 hops' r²SCAN prefactors moved by 0.08 of a decade (root mean square; 20%), but the harmonic approximation itself wasn't tested. Converged again in cells eight times as large, in r²SCAN at the lower cutoff, 61 barriers moved by 0.10 eV (root mean square; 12% of their mean), and most where the defect rearranges the film widely. Nine more had saddles whose filled level lay over r²SCAN's conduction edge or within 0.3 eV of it, and at least four of those ionised. Even with their electrons kept at the defect, the nine fell by 25% on average (17% in HSE06 at those structures), and two by over 75%. At the same structures, 31 r²SCAN barriers differed in VASP by 0.05 eV (root mean square; 6%). Against the RPA at the same structures, 36 barriers of defects with H were on average 12% lower in r²SCAN, and 7 to 8% in HSE06 and DD-PBE0, while HISS's scattered by 12%. For 24 of bare vacancies, the root mean square difference was 5% in HSE06 and DD-PBE0, 10% in r²SCAN and 14% in HISS. ", "lab_check": "We found no measured barrier or rate that is known to be this defect's, so these values are unchecked. Models of films' anneals and transistors' drift that were built on like calculations have missed their tests against measurements.", "cell": {"atoms": "In18 Ga36 Zn18 O99", "side_Å": 12.83, "film's_density_g/cm³": 5.66}, "site": "cell 3, site 125 (Ga2Zn), an O that was chosen at random, apart from its cell's others", "charges": [{"charge": "+2", "start": {"vacant_O_site_in_the_perfect_film": {"its_metals_(and_how_many_O_each_has)": "Ga at 1.79 Å (4 O), Ga at 1.85 Å (4 O), Zn at 2.01 Å (5 O)", "Bader_charge_e": -1.31, "electron's_potential_energy_over_the_mean_at_O_eV": -0.06}}, "search": "12 relaxations at neighbouring places, 35 NEBs and 37 saddles", "hops": [{"hop": "the vacancy moves", "saddles_on_the_way": 2, "film's_change": {"furthest_move": "O by 3.05 Å", "move_over_0.5_Å": "5 O, 3 Zn and 5 Ga", "bonds_broken": "1 In–O, 4 Ga–O and 3 Zn–O", "bonds_made": "1 In–O, 5 Ga–O and 5 Zn–O"}, "saddle": {"its_unstable_mode_moves_most": "O", "moving_O's_metals": "Ga at 1.91 Å (4 O), Ga at 1.98 Å (5 O), Zn at 2.26 Å (5 O)", "atoms_within_3.5_Å_of_the_moving_O_xyz": "O 0.00 0.00 0.00; Ga 0.47 1.60 -0.92; Ga 0.46 -1.87 -0.48; Zn -0.65 -0.87 1.99; O 0.40 -2.31 1.33; O 0.07 1.01 -2.63; O -0.05 2.98 0.15; O 0.89 -1.77 -2.30; In -1.18 2.33 1.65; Ga -3.03 -0.03 -0.86; O -1.82 0.61 2.63; O -2.83 1.66 0.25; O 2.53 -2.23 -0.18; Ga 1.40 -0.21 -3.10; Zn 3.37 -0.47 -0.37", "imaginary_wavenumber_cm⁻¹": 50}, "end": {"metals_about_the_emptied_site": "InGa3"}, "end_over_the_start_eV": {"r²SCAN": -2.25, "HSE06": -2.27, "DD-PBE0": -2.27, "HISS": -2.31, "HSE06, relaxed": -2.27}, "barrier_eV": {"r²SCAN": 0.2, "HSE06": 0.31, "DD-PBE0": 0.38, "HISS": 0.65, "HSE06, relaxed": 0.3}, "barrier's_range_across_methods": {"eV": 0.45, "percent_of_their_mean": 123}, "zero-point_change_eV": -0.11, "rates": {"100 °C": {"prefactor_THz": 340.0, "log10_of_the_rate_per_second": {"r²SCAN": 11.8, "HSE06": 10.4, "DD-PBE0": 9.4, "HISS": 5.7, "HSE06, relaxed": 10.4}, "range_in_decades": 6.1}, "250 °C": {"prefactor_THz": 210.0, "log10_of_the_rate_per_second": {"HSE06": 11.4, "DD-PBE0": 10.6, "HISS": 8.0, "HSE06, relaxed": 11.4}, "range_in_decades": 3.3}, "400 °C": {"prefactor_THz": 170.0, "log10_of_the_rate_per_second": {"HSE06": 11.9, "DD-PBE0": 11.4, "HISS": 9.3, "HSE06, relaxed": 11.9}, "range_in_decades": 2.6}}, "notes": ["No rate is given where the highest saddle counted, with its zero-point energy, is under 2kT, or where it would pass kT/h, as the theory then fails."]}, {"hop": "the vacancy moves", "saddles_on_the_way": 1, "film's_change": {"furthest_move": "O by 1.78 Å", "move_over_0.5_Å": "2 O and 1 Ga", "bonds_broken": "1 Ga–O", "bonds_made": "1 Ga–O and 1 Zn–O"}, "saddle": {"its_unstable_mode_moves_most": "Ga", "moving_O's_metals": "Ga at 1.93 Å (4 O), Zn at 2.04 Å (5 O), In at 2.24 Å (5 O)", "atoms_within_3.5_Å_of_the_moving_O_xyz": "O 0.00 0.00 0.00; Ga -0.28 -1.58 -1.07; Zn -0.89 -0.83 1.64; In 1.54 0.77 1.44; Ga -0.28 1.23 -2.01; O 0.16 -0.49 -2.51; O -1.53 -2.28 0.08; O 1.12 -1.07 2.34; O 2.72 1.47 -0.04; O 0.42 3.19 0.26; O -2.66 -0.31 -1.81; O -1.64 2.35 -1.60; O -1.36 0.53 2.97; O 1.36 1.98 -2.31; In -3.19 1.23 -0.40", "imaginary_wavenumber_cm⁻¹": 135}, "end": {"metals_about_the_emptied_site": "InGaZn"}, "end_over_the_start_eV": {"r²SCAN": -0.47, "HSE06": -0.47, "DD-PBE0": -0.47, "HISS": -0.48, "HSE06, relaxed": -0.48}, "barrier_eV": {"r²SCAN": 0.25, "HSE06": 0.27, "DD-PBE0": 0.27, "HISS": 0.28, "HSE06, relaxed": 0.27}, "barrier's_range_across_methods": {"eV": 0.03, "percent_of_their_mean": 12}, "zero-point_change_eV": -0.01, "rates": {"100 °C": {"prefactor_THz": 4.0, "log10_of_the_rate_per_second": {"r²SCAN": 9.3, "HSE06": 9.0, "DD-PBE0": 9.0, "HISS": 8.9, "HSE06, relaxed": 8.9}, "range_in_decades": 0.4}, "250 °C": {"prefactor_THz": 4.0, "log10_of_the_rate_per_second": {"r²SCAN": 10.2, "HSE06": 10.0, "DD-PBE0": 10.0, "HISS": 9.9, "HSE06, relaxed": 10.0}, "range_in_decades": 0.3}, "400 °C": {"prefactor_THz": 3.9, "log10_of_the_rate_per_second": {"r²SCAN": 10.8, "HSE06": 10.6, "DD-PBE0": 10.6, "HISS": 10.5, "HSE06, relaxed": 10.6}, "range_in_decades": 0.2}}}, {"hop": "the vacancy moves", "saddles_on_the_way": 2, "film's_change": {"furthest_move": "O by 2.33 Å", "move_over_0.5_Å": "6 O, 3 Ga and 2 Zn", "bonds_broken": "1 In–O, 2 Ga–O and 3 Zn–O", "bonds_made": "1 In–O, 5 Ga–O and 3 Zn–O"}, "saddle": {"its_unstable_mode_moves_most": "O", "moving_O's_metals": "Ga at 1.81 Å (4 O), Zn at 1.84 Å (4 O)", "atoms_within_3.5_Å_of_the_moving_O_xyz": "O 0.00 0.00 0.00; Ga 1.43 1.05 0.35; Zn -0.50 -0.09 -1.77; O 1.78 0.46 2.07; O 2.34 0.92 -1.23; Zn 1.54 -2.39 0.65; O -2.32 1.46 -1.34; Zn -1.08 -1.24 2.91; O -2.01 -1.25 -2.45; O 0.23 -2.55 2.26; O -2.72 -0.68 2.00; Zn 0.60 1.66 2.98", "imaginary_wavenumber_cm⁻¹": 78}, "end": {"metals_about_the_emptied_site": "GaZn2"}, "end_over_the_start_eV": {"r²SCAN": -1.24, "HSE06": -1.26, "DD-PBE0": -1.25, "HISS": -1.19, "HSE06, relaxed": -1.31}, "barrier_eV": {"r²SCAN": 0.34, "HSE06": 0.35, "DD-PBE0": 0.38, "HISS": 0.49, "HSE06, relaxed": 0.35}, "barrier's_range_across_methods": {"eV": 0.16, "percent_of_their_mean": 41}, "zero-point_change_eV": -0.06, "rates": {"100 °C": {"prefactor_THz": 39.0, "log10_of_the_rate_per_second": {"r²SCAN": 9.0, "HSE06": 8.9, "DD-PBE0": 8.5, "HISS": 6.9, "HSE06, relaxed": 8.8}, "range_in_decades": 2.1}, "250 °C": {"prefactor_THz": 31.0, "log10_of_the_rate_per_second": {"r²SCAN": 10.2, "HSE06": 10.1, "DD-PBE0": 9.9, "HISS": 8.7, "HSE06, relaxed": 10.1}, "range_in_decades": 1.5}, "400 °C": {"prefactor_THz": 28.0, "log10_of_the_rate_per_second": {"r²SCAN": 10.9, "HSE06": 10.8, "DD-PBE0": 10.6, "HISS": 9.8, "HSE06, relaxed": 10.8}, "range_in_decades": 1.2}}}]}, {"charge": "0", "start": {"vacant_O_site_in_the_perfect_film": {"its_metals_(and_how_many_O_each_has)": "Ga at 1.79 Å (4 O), Ga at 1.85 Å (4 O), Zn at 2.01 Å (5 O)", "Bader_charge_e": -1.31, "electron's_potential_energy_over_the_mean_at_O_eV": -0.06}, "trapped_electrons": {"of_the_highest_filled_level": "Ga with 3 O has 17% (and gains 0.74 e), Ga with 3 O has 11% (and gains 0.49 e), Zn with 4 O has 4% (and gains 0.08 e)", "closest_of_those_metals": "Ga–Ga at 2.58 Å, against 3.23 in the perfect film"}}, "search": "13 relaxations at neighbouring places, 24 NEBs and 26 saddles", "ionising": "It can give electrons to the conduction band. In r²SCAN the lowest such way found has its top 1.21 eV over the start. That is only an upper bound, and has no rate, since the band lies well over its true edge at this k-point. That way is lower than any hop that was found at this charge, so in r²SCAN it would probably ionise first.", "hops": [{"hop": "the vacancy moves", "saddles_on_the_way": 3, "at_the_highest": "a rearrangement on the way", "film's_change": {"furthest_move": "O by 3.50 Å", "move_over_0.5_Å": "4 O, 2 Ga and 1 Zn", "bonds_broken": "3 In–O, 5 Ga–O and 3 Zn–O", "bonds_made": "6 Ga–O and 2 Zn–O"}, "saddle": {"its_unstable_mode_moves_most": "O", "moving_O's_metals": "Ga at 1.85 Å (4 O), Zn at 1.95 Å (4 O), In at 2.33 Å (5 O), Zn at 2.47 Å (5 O)", "atoms_within_3.5_Å_of_the_moving_O_xyz": "O 0.00 0.00 0.00; Ga -1.06 -0.53 -1.42; Zn 0.91 -1.17 1.27; In 0.22 1.97 1.23; Zn -2.11 0.48 1.19; O -2.64 -0.47 -0.48; O -0.55 0.34 2.70; O 1.26 2.70 -0.42; O -1.07 0.85 -2.76; Ga 2.46 1.55 -1.23; O 3.15 0.37 -0.07; O 2.19 -2.43 0.45; Ga 1.65 -2.59 -1.24; O 1.85 0.66 -2.79; O -0.20 -2.43 2.41", "imaginary_wavenumber_cm⁻¹": 174}, "end": {"trapped_electrons": {"of_the_highest_filled_level": "In with 3 O has 28% (and gains 0.84 e), Zn with 4 O has 14% (and gains 0.25 e)", "closest_of_those_metals": "In–Zn at 2.60 Å, against 2.98 in the perfect film"}, "metals_about_the_emptied_site": "InGaZn"}, "end_over_the_start_eV": {"r²SCAN": -0.09, "HSE06": -0.34, "DD-PBE0": -0.41, "HISS": -0.59, "HSE06, relaxed": -0.34}, "barrier_eV": {"r²SCAN": 1.64, "HSE06": 1.76, "DD-PBE0": 1.9, "HISS": 2.05, "HSE06, relaxed": 1.74}, "barrier's_range_across_methods": {"eV": 0.41, "percent_of_their_mean": 22}, "zero-point_change_eV": -0.01, "rates": {"100 °C": {"prefactor_THz": 81.0, "log10_of_the_rate_per_second": {"DD-PBE0": -11.7, "HSE06, relaxed": -9.5}, "range_in_decades": 2.2}, "250 °C": {"prefactor_THz": 91.0, "log10_of_the_rate_per_second": {"DD-PBE0": -4.3, "HSE06, relaxed": -2.8}, "range_in_decades": 1.6}, "400 °C": {"prefactor_THz": 96.0, "log10_of_the_rate_per_second": {"DD-PBE0": -0.2, "HSE06, relaxed": 1.0}, "range_in_decades": 1.2}}, "notes": ["At the saddle, in r²SCAN, HSE06 and HISS, the highest filled level lies over the conduction edge or within 0.3 eV of it, so in a larger cell the band may take its electrons.", "At the saddle, in DD-PBE0 and HISS, two electrons are unpaired, though the structure was found without spin."]}], "notes": ["Its first way out only rearranged the O about it, while its electrons stayed on the same two metals. The search went on past such minima, and counted them as its own site."]}], "note_on_the_runs": "A run of rough relaxations has up to four, with the time of all and the steps of the longest.", "run_times": ["rough r²SCAN relaxations of a search, in our DFT code, 7 runs (170 atoms): 167 to 505 s each on 8 vCPUs (AMD EPYC, Intel Xeon).", "rough r²SCAN bands, with their saddles and descents, in our DFT code, 57 runs (170 atoms): 110 to 2,061 s each on 8 vCPUs (AMD EPYC, Intel Xeon).", "r²SCAN saddle search and single point, in our DFT code, 5 runs (170 atoms): 190 to 1,021 s each on 8 vCPUs (AMD EPYC, Intel Xeon).", "single points in HSE06, DD-PBE0, HISS, with the search for lower states, in our DFT code, 6 runs (170 atoms): 39 to 51 s each on one H200.", "HSE06 saddle search and single point, in our DFT code, 3 runs (170 atoms): 25 to 32 s each on one H200.", "r²SCAN relaxation and single point, in our DFT code, 4 runs (170 atoms): 186 to 285 s each on 8 vCPUs (AMD EPYC).", "HSE06 relaxation and single point, in our DFT code, 3 runs (170 atoms): 20 to 33 s each on one H200.", "the whole cell's rough r²SCAN force constants, by finite differences, in our DFT code, 5 runs (170 atoms): 152 to 199 s each on one H200.", "rough r²SCAN bands, with their saddles and descents, in our DFT code, 2 runs (170 atoms): 21 to 39 s each on one H100.", "single points in HSE06, DD-PBE0, HISS, with the search for lower states, in our DFT code, 2 runs (170 atoms): 53 to 301 s each on one H100.", "HSE06 saddle search and single point, in our DFT code (170 atoms): 36 s on one H100.", "HSE06 relaxation and single point, in our DFT code (170 atoms): 22 s on one H100.", "the whole cell's rough r²SCAN force constants, by finite differences, in our DFT code, 2 runs (170 atoms): 192 to 234 s each on one H100.", "single points in r²SCAN, HSE06, DD-PBE0, HISS, with the search for lower states, in our DFT code, 3 runs (170 atoms): 42 to 60 s each on one H100."]}